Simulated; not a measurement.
{"series": "Local modes of F_i–H_i in monoclinic HfO₂, by charge", "what_changes": "the charge", "about": "These values are gathered from the members' own records, and the series may have further members that aren't given here. A pair of members is compared in the methods that have both. The methods disagree on it if two put it in opposite orders, each by more than any stated margin, and it's otherwise too close to tell if one is within that margin. Signs are counted likewise. A percentage is null where the mean size is within the margin. Agreement between methods doesn't show that they're right.", "quantities": [{"quantity": "the harmonic wavenumber of the highest local vibrational mode of the defect's light atoms and their neighbours, in cm⁻¹", "methods_and_checks": ["Plane-wave PAW DFT in VASP, by finite displacements, in cells of 64 to 224 sites. Each method relaxes the defect itself, on one fixed lattice. A mode counts as local only outside the host's phonon bands, so a defect with none may still vibrate faster than one whose mode lies in a gap between them. Another method's value is for the mode that is highest in r²SCAN, though it may not be that method's own highest. It's r²SCAN's value times their ratio, which may be from a smaller cell or fewer k-points. A small v is a vacancy. For modes of H, r²SCAN passed a check against 43 measured lines, mostly stretches, in Si, Ge, III–V and II–VI compounds and oxides. Taking the anharmonic fundamental where one is given, it was 3.3% off on average and 12% at worst, and its changes between defects in one host were 15% off, with the right sign in all 61 that were over 3%. Ten of those stretches have only a harmonic value, which was 5% too high on average. With the same anharmonic shifts, HSE06 was about 4% off (mostly too high), PBEsol 6% (mostly too low) and RPBE 3%."], "members": [{"member": "0", "note": "In r²SCAN it lies 339% above the host's phonon bands. The light atom with the largest share is H (94%), which is nearest to O at 0.97 Å and Hf at 2.41 Å.", "r²SCAN": 3598.0, "HSE06": 3670.0, "PBEsol": 3358.0, "RPBE": 3520.0}, {"member": "+1", "note": "In r²SCAN it lies 334% above the host's phonon bands. The light atom with the largest share is H (94%), which is nearest to O at 0.97 Å and Hf at 2.40 Å.", "r²SCAN": 3561.0, "HSE06": 3623.0, "PBEsol": 3318.0, "RPBE": 3488.0}], "agreement": {"margin": 10.0, "all methods": {"on_each_member's_sign": {"agree": 2, "disagree": 0}, "on_each_pair's_order": {"agree": 1, "disagree": 0}}, "HSE06 against r²SCAN": {"on_each_member's_sign": {"agree": 2, "disagree": 0}, "on_each_pair's_order": {"agree": 1, "disagree": 0}, "mean_difference": 67.0, "mean_absolute_difference_as_percent_of_the_mean_size": 1.9, "mean_absolute_difference_in_changes_between_members_as_percent_of_their_mean_size": 27.0}, "PBEsol against r²SCAN": {"on_each_member's_sign": {"agree": 2, "disagree": 0}, "on_each_pair's_order": {"agree": 1, "disagree": 0}, "mean_difference": -242.0, "mean_absolute_difference_as_percent_of_the_mean_size": 6.7, "mean_absolute_difference_in_changes_between_members_as_percent_of_their_mean_size": 8.1}, "RPBE against r²SCAN": {"on_each_member's_sign": {"agree": 2, "disagree": 0}, "on_each_pair's_order": {"agree": 1, "disagree": 0}, "mean_difference": -75.5, "mean_absolute_difference_as_percent_of_the_mean_size": 2.1, "mean_absolute_difference_in_changes_between_members_as_percent_of_their_mean_size": 13.5}}}]}